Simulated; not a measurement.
{"material": "R-3m KSmS₂(10-14) on Cmc2₁ BaZnF₄(010)", "family": "junctions of semiconductors and insulators", "design": {"substrate": "BaZnF4", "film": "KSmS2", "fit": 1}, "method": "One abrupt interface between two stoichiometric slabs in vacuum, at 0 K, with the film strained to the substrate. Indices are on the axes of each space group's standard setting. Each crystal was relaxed beforehand in r²SCAN+rVV10 in VASP. The learned potential PET-MAD ranked its faces and endings, and with D3 chose the arrangement, and but for magnetic metals and some other magnets set the film's thinning and inner displacements and each slab's far face, which DFT holds as they are. r²SCAN+rVV10 in our DFT code (PAW, 480 eV, dipole correction) relaxed up to 6 Å on each side of the interface, and the same atoms of each slab alone, for up to three pairs of endings. The values are those of the pair with the highest work of separation less the cost of its two cuts, which is the potential's less what the bare slabs gain in DFT. Band edges are those of the unstrained bulk crystals in HSE06, plus any spin–orbit shift from r²SCAN in VASP, lined up by the atoms' potentials in each slab's middle, and followed to the interface along any field there.", "check_against_measurements": {"summary": "The valence offsets were compared with published measurements on 103 pairs, whatever face was measured, and the conduction offsets on 40, many of them derived from measured gaps. They were 0.91 and 0.93 eV off (root mean square). Half of the valence offsets were within 0.38 eV, but 19 missed by over 1 eV, and the worst by 3.9 eV. Sorted afterwards, those with a face that is said to be made neutral by a partly filled plane, or with a warning of a field, did no better than predicting no change, and those with a gap of over 6 eV were about 1.2 eV off. The work and the dipole are unchecked. About a fifth of the library was added after this comparison: most of its magnets, ordered alloys and semimetals, every crystal of over 24 atoms, and those with Pr, Nd or a noble gas.", "properties": {"valence offset": {"bar": "missed, with a mean error in a change of 0.92 eV, against a bar of 0.35 and 1.76 for predicting no change", "least_change_taken_as_resolved": "0.95 eV"}, "conduction offset": {"bar": "missed, with a mean error in a change of 0.70 eV, against a bar of 0.35 and 1.42 for predicting no change", "least_change_taken_as_resolved": "0.95 eV"}}}, "known_limit": "Where our DFT code holds a lanthanide's 4f shell in the core, it uses pslibrary's PAW files with an added f projector. That projector was set by agreement with VASP, so a repeat in VASP isn't wholly independent. Our DFT code often warns that a k-mesh, which is shifted off Γ, lacks the crystal's symmetry. For 107 bulk crystals with that warning, the HSE06 gaps were within 0.1 eV of VASP's. Its effect on the slabs is untested.", "warnings": ["The 4f electrons of Sm are held in the core, as for a trivalent atom, by pslibrary's PAW files with an added f projector that was set by agreement with VASP.", "Nothing tests how far the two crystals would react in time, or whether this interface could be grown. Other faces, endings or oxygen contents can give very different values."], "substrate": {"formula": "BaZnF4", "space_group": "Cmc2_1", "lattice_lengths_A": [4.213, 14.326, 5.765], "face": "(010)", "cells_in_the_ending": 1, "outer_planes_before_relaxing": "F, F at 0.4 Å, Ba at 0.8 Å, ZnF at 1.7 Å", "on_the_relaxed_bare_face": "each element's outermost atom lies at a depth of 0.0 Å for F, 0.9 Å for Ba and 1.4 Å for Zn", "hse06_gap_eV": 7.17, "r2scan_rvv10_gap_without_spin_orbit_coupling_eV": 5.39, "spin_orbit_coupling_included": true, "bare_ionisation_energy_eV": 9.11, "bare_electron_affinity_eV": 1.95}, "film": {"formula": "KSmS2", "space_group": "R-3m", "lattice_lengths_A": [4.114, 4.114, 21.859], "face": "(10-14)", "cells_in_the_ending": 1, "outer_planes_before_relaxing": "KSmS, S at 0.3 Å, KSmS at 3.1 Å", "on_the_relaxed_bare_face": "each element's outermost atom lies at a depth of 0.0 Å for K, 0.0 Å for S and 0.3 Å for Sm", "note": "The lattice lengths are the unstrained crystal's, and the bare levels the strained film's.", "hse06_gap_eV": 3.09, "r2scan_rvv10_gap_without_spin_orbit_coupling_eV": 2.55, "spin_orbit_coupling_included": true, "bare_ionisation_energy_eV": 5.37, "bare_electron_affinity_eV": 2.27}, "fit": "2 cells of KSmS₂(10-14) on 3 of BaZnF₄(010), with [1-210] along [100], in 72.9 Å² and 164 atoms; the film is strained by +2.4% and −0.6% in the plane and −0.1% along its normal", "values": {"valence_offset_eV": 4.18, "conduction_offset_eV": 0.1, "work_of_separation_J_per_m2": 0.74, "shortest_distance_across_A": 2.35, "interface_dipole_eV": 0.43, "alignment": "between types I and II, as the two conduction edges are nearly level"}, "standard_errors": {}, "definitions": {"valence_offset_eV": "The film's valence edge less the substrate's.", "conduction_offset_eV": "The film's conduction edge less the substrate's.", "work_of_separation_J_per_m2": "The energy to part the interface into two relaxed slabs, with the film still strained.", "shortest_distance_across_A": "The shortest distance between an atom of the substrate and one of the film.", "interface_dipole_eV": "How far joining raises the film's levels against the substrate's, from where a common vacuum level puts them."}, "search": ["the learned potential PET-MAD, with D3's dispersion, relaxed 32 placings, and has a work of separation of 0.88 J/m² for this one", "BaZnF₄ ends, before relaxing and in one cell of its face, in F, F at 0.4 Å, Ba at 0.8 Å, ZnF at 1.7 Å", "KSmS₂ ends, before relaxing and in one cell of its face, in KSmS, S at 0.3 Å, KSmS at 3.1 Å", "the potential has no spin, and was given Y in place of Sm"], "other_endings": [], "bonding": "shortest distance across 2.35 Å (Sm–F, the film's atom first); contacts within 1.17 times their covalent radii and 0.7 Å of both atoms' shortest: Sm–F 2.7 per nm² at 2.35–2.51 Å, K–F 4.1 per nm² at 2.64–2.80 Å, S–Ba 4.1 per nm² at 3.10–3.74 Å", "structure": {"cell_A": [[4.213, 0.0, 0.0], [0.0, 17.294, 0.0], [0.0, 0.0, 53.76]], "symbols": "F F Ba Zn F F F F Zn Ba F F F F Ba Zn F F F F Zn Ba F F F F Ba Zn F F F F Zn Ba F F F F Ba Zn F F F F Zn Ba F F F F Ba Zn F F F F Zn Ba F F F F Ba Zn F F F F Zn Ba F F F F Ba Zn F F F F Zn Ba F F F F Ba Zn F F F F Zn Ba F F F F Ba Zn F F F F Zn Ba F F S K Sm S S K Sm S S K Sm S S K Sm S S K Sm S S K Sm S S K Sm S S K Sm S S K Sm S S K Sm S S K Sm S S K Sm S S K Sm S S K Sm S", "substrate_atoms": 108, "positions_from_the_learned_potential_A": [[2.1, 4.34, 6.86], [2.11, 1.53, 7.29], [4.21, 2.94, 7.8], [2.11, 5.64, 8.3], [0.0, 5.59, 8.56], [2.11, 3.82, 9.39], [2.11, 0.86, 10.05], [0.0, 2.65, 10.79], [2.11, 2.68, 10.99], [4.21, 5.75, 11.77], [2.11, 4.24, 12.16], [2.11, 1.48, 12.56], [0.0, 4.36, 13.99], [4.21, 1.35, 14.39], [2.11, 2.87, 14.78], [4.21, 5.56, 15.57], [2.11, 5.52, 15.75], [4.21, 3.7, 16.46], [0.0, 0.81, 17.26], [2.11, 2.64, 17.96], [0.0, 2.67, 18.14], [2.11, 5.75, 18.93], [4.21, 4.24, 19.32], [4.21, 1.48, 19.72], [2.11, 4.36, 21.15], [2.11, 1.35, 21.56], [4.21, 2.87, 21.92], [2.11, 5.55, 22.7], [4.21, 5.49, 22.91], [2.11, 3.83, 23.87], [2.11, 0.95, 24.32], [0.0, 2.71, 25.33], [2.11, 2.68, 25.49], [0.0, 5.74, 25.89], [2.11, 4.21, 26.83], [2.11, 1.28, 26.85], [2.1, 10.1, 6.86], [2.11, 7.29, 7.29], [4.21, 8.71, 7.8], [2.11, 11.41, 8.3], [0.0, 11.36, 8.56], [2.11, 9.59, 9.39], [2.11, 6.63, 10.05], [0.0, 8.41, 10.79], [2.11, 8.44, 10.99], [4.21, 11.52, 11.77], [2.11, 10.0, 12.16], [2.11, 7.24, 12.56], [0.0, 10.12, 13.99], [4.21, 7.12, 14.39], [2.11, 8.64, 14.78], [4.21, 11.32, 15.57], [2.11, 11.28, 15.75], [4.21, 9.46, 16.46], [0.0, 6.58, 17.26], [2.11, 8.4, 17.96], [0.0, 8.44, 18.14], [2.11, 11.52, 18.93], [4.21, 10.0, 19.32], [4.21, 7.24, 19.72], [2.11, 10.12, 21.15], [2.11, 7.12, 21.56], [4.21, 8.65, 21.88], [2.11, 11.34, 22.72], [0.0, 11.32, 22.94], [2.11, 9.56, 23.68], [2.11, 6.67, 24.3], [0.0, 8.47, 25.15], [2.11, 8.46, 25.3], [0.0, 11.4, 25.94], [2.11, 10.0, 26.52], [2.11, 7.17, 26.75], [2.1, 15.87, 6.86], [2.11, 13.06, 7.29], [4.21, 14.47, 7.8], [2.11, 17.17, 8.3], [0.0, 17.12, 8.56], [2.11, 15.35, 9.39], [2.11, 12.39, 10.05], [0.0, 14.18, 10.79], [2.11, 14.21, 10.99], [4.21, 17.28, 11.77], [2.11, 15.77, 12.16], [2.11, 13.0, 12.56], [0.0, 15.89, 13.99], [4.21, 12.88, 14.39], [2.11, 14.4, 14.78], [4.21, 17.09, 15.57], [2.11, 17.05, 15.75], [4.21, 15.22, 16.46], [0.0, 12.34, 17.26], [2.11, 14.17, 17.96], [0.0, 14.2, 18.14], [2.11, 17.28, 18.93], [4.21, 15.77, 19.32], [4.21, 13.0, 19.72], [2.11, 15.89, 21.15], [2.11, 12.88, 21.56], [4.21, 14.4, 21.9], [2.11, 17.08, 22.71], [0.0, 17.04, 22.96], [2.11, 15.26, 23.67], [2.11, 12.39, 24.43], [0.0, 14.11, 25.2], [2.11, 14.19, 25.37], [0.0, 17.21, 25.86], [2.11, 15.83, 26.39], [2.11, 12.89, 26.96], [0.0, 17.1, 46.9], [2.11, 14.55, 46.88], [2.11, 10.14, 46.53], [0.0, 12.04, 46.55], [2.11, 10.28, 43.9], [0.0, 16.42, 43.83], [0.0, 12.17, 43.82], [2.11, 13.98, 43.66], [0.0, 12.21, 41.05], [2.11, 9.68, 40.91], [2.11, 14.01, 40.9], [0.0, 15.81, 40.76], [2.11, 14.14, 38.07], [0.0, 11.62, 37.92], [0.0, 15.94, 37.92], [2.11, 9.09, 37.78], [0.0, 16.07, 35.08], [2.11, 13.55, 34.94], [2.11, 9.23, 34.94], [0.0, 11.03, 34.8], [2.11, 9.26, 32.19], [0.0, 15.44, 32.04], [0.0, 11.1, 31.97], [2.11, 12.95, 31.92], [0.0, 11.25, 29.25], [2.11, 8.66, 28.9], [2.11, 13.2, 29.2], [0.0, 14.92, 29.0], [0.0, 8.45, 46.9], [2.11, 5.91, 46.88], [2.11, 1.49, 46.53], [0.0, 3.39, 46.55], [2.11, 1.63, 43.9], [0.0, 7.77, 43.83], [0.0, 3.52, 43.82], [2.11, 5.34, 43.66], [0.0, 3.56, 41.05], [2.11, 1.04, 40.91], [2.11, 5.36, 40.9], [0.0, 7.16, 40.76], [2.11, 5.49, 38.07], [0.0, 2.97, 37.92], [0.0, 7.29, 37.92], [2.11, 0.45, 37.78], [0.0, 7.43, 35.08], [2.11, 4.91, 34.94], [2.11, 0.58, 34.94], [0.0, 2.38, 34.8], [2.11, 0.58, 32.24], [0.0, 6.76, 31.98], [0.0, 2.43, 32.03], [2.11, 4.27, 31.91], [0.0, 2.41, 29.35], [2.11, 0.03, 29.14], [2.11, 4.25, 29.18], [0.0, 6.0, 29.02]], "relaxed_positions_A": [[2.1, 4.34, 6.86], [2.11, 1.53, 7.29], [4.21, 2.94, 7.8], [2.11, 5.64, 8.3], [0.0, 5.59, 8.56], [2.11, 3.82, 9.39], [2.11, 0.86, 10.05], [0.0, 2.65, 10.79], [2.11, 2.68, 10.99], [4.21, 5.75, 11.77], [2.11, 4.24, 12.16], [2.11, 1.48, 12.56], [0.0, 4.36, 13.99], [4.21, 1.35, 14.39], [2.11, 2.87, 14.78], [4.21, 5.56, 15.57], [2.11, 5.52, 15.75], [4.21, 3.7, 16.46], [0.0, 0.81, 17.26], [2.11, 2.64, 17.96], [0.0, 2.67, 18.14], [2.11, 5.75, 18.93], [4.21, 4.24, 19.32], [4.21, 1.48, 19.72], [2.11, 4.36, 21.15], [2.11, 1.35, 21.56], [4.21, 2.85, 21.99], [2.11, 5.55, 22.71], [4.21, 5.5, 22.87], [2.11, 3.8, 23.79], [2.11, 0.96, 24.31], [0.0, 2.72, 25.25], [2.11, 2.71, 25.47], [0.0, 5.78, 25.93], [2.11, 4.26, 26.73], [2.11, 1.32, 26.83], [2.1, 10.1, 6.86], [2.11, 7.29, 7.29], [4.21, 8.71, 7.8], [2.11, 11.41, 8.3], [0.0, 11.36, 8.56], [2.11, 9.59, 9.39], [2.11, 6.63, 10.05], [0.0, 8.41, 10.79], [2.11, 8.44, 10.99], [4.21, 11.52, 11.77], [2.11, 10.0, 12.16], [2.11, 7.24, 12.56], [0.0, 10.12, 13.99], [4.21, 7.12, 14.39], [2.11, 8.64, 14.78], [4.21, 11.32, 15.57], [2.11, 11.28, 15.75], [4.21, 9.46, 16.46], [0.0, 6.58, 17.26], [2.11, 8.4, 17.96], [0.0, 8.44, 18.14], [2.11, 11.52, 18.93], [4.21, 10.0, 19.32], [4.21, 7.24, 19.72], [2.11, 10.12, 21.15], [2.11, 7.12, 21.56], [4.21, 8.63, 21.95], [2.11, 11.34, 22.72], [0.0, 11.31, 22.89], [2.11, 9.53, 23.64], [2.11, 6.67, 24.3], [0.0, 8.49, 25.08], [2.11, 8.48, 25.29], [0.0, 11.45, 25.98], [2.11, 10.03, 26.47], [2.11, 7.22, 26.74], [2.1, 15.87, 6.86], [2.11, 13.06, 7.29], [4.21, 14.47, 7.8], [2.11, 17.17, 8.3], [0.0, 17.12, 8.56], [2.11, 15.35, 9.39], [2.11, 12.39, 10.05], [0.0, 14.18, 10.79], [2.11, 14.21, 10.99], [4.21, 17.28, 11.77], [2.11, 15.77, 12.16], [2.11, 13.0, 12.56], [0.0, 15.89, 13.99], [4.21, 12.88, 14.39], [2.11, 14.4, 14.78], [4.21, 17.09, 15.57], [2.11, 17.05, 15.75], [4.21, 15.22, 16.46], [0.0, 12.34, 17.26], [2.11, 14.17, 17.96], [0.0, 14.2, 18.14], [2.11, 17.28, 18.93], [4.21, 15.77, 19.32], [4.21, 13.0, 19.72], [2.11, 15.89, 21.15], [2.11, 12.88, 21.56], [4.21, 14.39, 21.96], [2.11, 17.08, 22.73], [0.0, 17.05, 22.93], [2.11, 15.25, 23.63], [2.11, 12.39, 24.4], [0.0, 14.12, 25.11], [2.11, 14.2, 25.35], [0.0, 17.25, 25.92], [2.11, 15.86, 26.31], [2.11, 12.93, 26.9], [0.0, 17.05, 47.01], [2.11, 14.51, 46.99], [2.11, 10.1, 46.64], [-0.0, 12.0, 46.66], [2.1, 10.24, 44.01], [0.0, 16.38, 43.94], [0.0, 12.13, 43.93], [2.11, 13.94, 43.77], [0.0, 12.16, 41.16], [2.11, 9.64, 41.02], [2.11, 13.96, 41.02], [0.0, 15.76, 40.87], [2.11, 14.1, 38.18], [0.0, 11.57, 38.03], [0.0, 15.9, 38.03], [2.11, 9.05, 37.89], [0.0, 16.03, 35.19], [2.11, 13.51, 35.05], [2.11, 9.19, 35.05], [0.0, 10.98, 34.91], [2.11, 9.22, 32.2], [0.0, 15.45, 32.1], [0.0, 11.09, 32.05], [2.11, 13.0, 31.98], [0.0, 11.28, 29.21], [2.11, 8.7, 28.93], [2.11, 13.26, 29.23], [0.0, 15.04, 28.94], [0.0, 8.41, 47.01], [2.11, 5.86, 46.99], [2.11, 1.45, 46.64], [-0.0, 3.35, 46.66], [2.1, 1.59, 44.01], [0.0, 7.73, 43.94], [0.0, 3.48, 43.93], [2.11, 5.29, 43.77], [0.0, 3.52, 41.16], [2.11, 0.99, 41.02], [2.11, 5.32, 41.02], [0.0, 7.12, 40.87], [2.11, 5.45, 38.18], [0.0, 2.93, 38.03], [0.0, 7.25, 38.03], [2.11, 0.4, 37.89], [0.0, 7.38, 35.19], [2.11, 4.86, 35.05], [2.11, 0.54, 35.05], [0.0, 2.34, 34.91], [2.11, 0.54, 32.26], [0.0, 6.78, 32.06], [0.0, 2.42, 32.1], [2.11, 4.32, 31.98], [0.0, 2.44, 29.32], [2.11, 0.1, 29.18], [2.11, 4.32, 29.24], [0.0, 6.12, 29.02]], "largest_force_eV_per_A": 0.066}, "notes_on_the_results": {"warnings": ["In the slab of KSmS₂, the elements' potentials have shifted from the bulk's by amounts that differ by 0.36 eV, and their mean places its edges."]}, "run_times": ["structure search with the learned potential PET-MAD and D3 (164 atoms): 359 s on 16 vCPUs (AMD EPYC).", "r²SCAN+rVV10 potentials and edges of a bulk crystal in our DFT code, 2 runs (4 to 12 atoms): 5 to 6 s each on 16 vCPUs (AMD EPYC).", "HSE06 band edges of a bulk crystal in our DFT code (12 atoms): 31 s on 16 vCPUs (Intel Xeon).", "HSE06 band edges of a bulk crystal in our DFT code (4 atoms): 26 s on 16 vCPUs (Intel Xeon).", "r²SCAN+rVV10 relaxation of a slab in our DFT code, 3 runs (56 to 164 atoms): 64 to 1,049 s each on 16 vCPUs (AMD EPYC, Intel Xeon).", "r²SCAN+rVV10 single point of a slab in our DFT code, 3 runs (56 to 164 atoms): 103 to 331 s each on 16 vCPUs (AMD EPYC, Intel Xeon)."]}